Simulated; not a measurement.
{"material": "I4₁md NbAs(101) on P-6m2 GaSe(0001)", "family": "metals on semiconductors and insulators", "design": {"substrate": "GaSe", "film": "NbAs", "fit": 1}, "method": "One abrupt interface between two stoichiometric slabs in vacuum, at 0 K, with the film strained to the substrate. Indices are on the axes of each space group's standard setting. Each crystal was relaxed beforehand in r²SCAN+rVV10 in VASP. The learned potential PET-MAD ranked its faces and endings, and with D3 chose the arrangement, and but for magnetic metals and some other magnets set the film's thinning and inner displacements and each slab's far face, which DFT holds as they are. r²SCAN+rVV10 in our DFT code (PAW, 480 eV, dipole correction) relaxed up to 6 Å on each side of the interface, and the same atoms of each slab alone, for up to three pairs of endings. The values are those of the pair with the highest work of separation less the cost of its two cuts, which is the potential's less what the bare slabs gain in DFT. Band edges are those of the unstrained bulk crystals in HSE06, plus any spin–orbit shift from r²SCAN in VASP, lined up by the atoms' potentials in each slab's middle, and followed to the interface along any field there.", "check_against_measurements": {"summary": "The barriers were compared with published measurements on 249 pairs, whatever face was measured and with a pair's two barriers related by its measured gap, and were 0.45 eV off for electrons and 0.53 for holes (root mean square), with the largest misses on wide gaps. Their differences between two substrates under one metal beat predicting none, though for electrons only narrowly without the gaps of over 5 eV, but those between two metals on one substrate didn't: they were 0.44 eV off against 0.38, though 70% of those measured at 0.2 eV or more had the right sign. The works were compared with those of 62 pairs, mostly from liquid drops on ceramics or glass and then raised by 28% (the median by which the solid metals' calculated surface energies exceed their liquids' measured surface tensions), and were 0.76 J/m² too high on average, most of all on nitrides, SiC and diamond, and their differences were worse than predicting none (1.04 against 0.54 J/m²). The dipole is unchecked. Where two metals' barriers were calculated to differ by 0.65 eV or more, the measured difference was typically a third of that, so a ranking of metals is the calculation's, and may not hold in real contacts. The 25 electron barriers that were calculated at 0.6 eV or less, with 1.5 eV or more for holes, were 0.5 eV too low on average. About a fifth of the library was added after this comparison: most of its magnets, ordered alloys and semimetals, every crystal of over 24 atoms, and those with Pr, Nd or a noble gas. Eleven electron barriers with those metals, seven of them Cr's, were then 0.77 eV off, or 0.43 without Cr on BN, which was 2.2 eV too low. Three more were stopped unfinished.", "properties": {"electron barrier": {"bar": "missed, with an error in a change of substrate of 0.63 eV, against a bar of 0.40 and 1.31 for predicting no change", "least_change_taken_as_resolved": "0.65 eV"}, "hole barrier": {"bar": "missed, with an error in a change of substrate of 0.80 eV, against a bar of 0.40 and 1.71 for predicting no change", "least_change_taken_as_resolved": "0.8 eV"}}, "failed": {"a barrier's change between two metals on one substrate": "an error of 0.44 eV, against a bar of 0.40 and 0.38 for predicting no change", "work of separation": "an error in a change of 1.04 J/m², against a bar of 0.45 and 0.54 for predicting no change"}}, "known_limit": "Against measurements of liquid metals on crystals with a gap, this method's works of separation did worse than predicting no change. They are those of ideal, clean faces, and can be many times the measured ones, above all on diamond, SiC and nitrides.", "warnings": ["Nothing tests how far the two crystals would react in time, or whether this interface could be grown. Other faces, endings or oxygen contents can give very different values."], "substrate": {"formula": "GaSe", "space_group": "P-6m2", "lattice_lengths_A": [3.76, 3.76, 16.028], "face": "(0001)", "cells_in_the_ending": 1, "outer_planes_before_relaxing": "Se, Ga at 1.2 Å", "on_the_relaxed_bare_face": "each element's outermost atom lies at a depth of 0.0 Å for Se and 1.2 Å for Ga", "hse06_gap_eV": 1.78, "r2scan_rvv10_gap_without_spin_orbit_coupling_eV": 1.39, "spin_orbit_coupling_included": true, "bare_ionisation_energy_eV": 5.41, "bare_electron_affinity_eV": 3.63}, "film": {"formula": "NbAs", "space_group": "I4_1md", "lattice_lengths_A": [3.454, 3.454, 11.718], "face": "(101)", "cells_in_the_ending": 1, "outer_planes_before_relaxing": "As, Nb at 0.6 Å, Nb at 1.4 Å, As at 2.5 Å", "on_the_relaxed_bare_face": "each element's outermost atom lies at a depth of 0.0 Å for As and 0.6 Å for Nb", "note": "The lattice lengths are the unstrained crystal's, and the bare levels the strained film's.", "bare_work_function_eV": 4.52}, "fit": "4 cells of NbAs(101) on 7 of GaSe(0001), with [11-1] along [1-100], in 85.7 Å² and 176 atoms; the film is strained by +3.7% and −2.1% in the plane and −0.1% along its normal", "values": {"electron_barrier_eV": 0.45, "hole_barrier_eV": 1.33, "work_of_separation_J_per_m2": 0.41, "shortest_distance_across_A": 2.87, "interface_dipole_eV": 0.44}, "standard_errors": {"electron_barrier_eV": 0.01, "hole_barrier_eV": 0.01}, "definitions": {"electron_barrier_eV": "The substrate's conduction edge less the Fermi level.", "hole_barrier_eV": "The Fermi level less the substrate's valence edge.", "work_of_separation_J_per_m2": "The energy to part the interface into two relaxed slabs, with the film still strained.", "shortest_distance_across_A": "The shortest distance between an atom of the substrate and one of the film.", "interface_dipole_eV": "How far joining raises the film's levels against the substrate's, from where a common vacuum level puts them.", "standard_errors": "Rough allowances for tied endings, a field in a slab, charge in r²SCAN's bands or a semimetal's gap on the k-mesh. They aren't statistical, and leave out the method's own error."}, "search": ["the learned potential PET-MAD, with D3's dispersion, relaxed 64 placings of 4 pairs of endings, and has a work of separation of 0.43 J/m² for this one", "GaSe ends, before relaxing and in one cell of its face, in Se, Ga at 1.2 Å", "NbAs ends, before relaxing and in one cell of its face, in As, Nb at 0.6 Å, Nb at 1.4 Å, As at 2.5 Å"], "other_endings": ["in the same DFT with GaSe ending in another arrangement of the same planes, which ranks 0.00 J/m² behind: electron barrier 0.43 eV, hole barrier 1.35 eV, dipole +0.44 eV and work of separation 0.41 J/m², with a bare ionisation energy of 5.43 eV for GaSe and Nb–Se nearest across (its joined cell's furthest atom, of Se, moved 0.24 Å)", "in the same DFT with NbAs ending in As, As at 0.8 Å, Nb at 1.4 Å, Nb at 2.2 Å, which ranks 0.28 J/m² behind: electron barrier 1.34 eV, hole barrier 0.44 eV, dipole +0.37 eV and work of separation 0.31 J/m², with a bare work function of 5.34 eV for NbAs and As–Se nearest across (its joined cell's furthest atom, of Nb, moved 0.10 Å)", "another pair of endings ties with the first, in this ranking or in the potential's alone, so its values could have come first"], "bonding": "shortest distance across 2.87 Å (Nb–Se, the film's atom first); contacts within 1.17 times their covalent radii and 0.7 Å of both atoms' shortest: Nb–Se 4.7 per nm² at 2.87–3.24 Å", "structure": {"cell_A": [[0.0, 6.512, 0.0], [-13.159, -3.256, 0.0], [0.0, 0.0, 57.6]], "symbols": "Se Ga Ga Se Se Ga Ga Se Se Ga Ga Se Se Ga Ga Se Se Ga Ga Se Se Ga Ga Se Se Ga Ga Se Se Ga Ga Se Se Ga Ga Se Se Ga Ga Se Se Ga Ga Se Se Ga Ga Se Se Ga Ga Se Se Ga Ga Se Se Ga Ga Se Se Ga Ga Se Se Ga Ga Se Se Ga Ga Se Se Ga Ga Se Se Ga Ga Se Se Ga Ga Se Se Ga Ga Se Se Ga Ga Se Se Ga Ga Se Se Ga Ga Se Se Ga Ga Se Se Ga Ga Se Se Ga Ga Se As Nb Nb As As Nb Nb As As Nb Nb As As Nb Nb As As Nb Nb As As Nb Nb As As Nb Nb As As Nb Nb As As Nb Nb As As Nb Nb As As Nb Nb As As Nb Nb As As Nb Nb As As Nb Nb As As Nb Nb As As Nb Nb As", "substrate_atoms": 112, "positions_from_the_learned_potential_A": [[-11.28, 0.0, 6.98], [-11.28, 2.17, 8.14], [-11.28, 2.17, 10.58], [-11.28, 0.0, 11.74], [-9.4, 1.09, 15.01], [-11.28, 0.0, 16.16], [-11.28, 0.0, 18.6], [-9.4, 1.09, 19.76], [-11.28, 0.0, 23.02], [-11.28, 2.17, 24.18], [-11.28, 2.17, 26.61], [-11.28, 0.0, 27.77], [-9.4, 1.09, 31.03], [-11.28, -0.02, 32.16], [-11.29, -0.02, 34.57], [-9.38, 1.11, 35.57], [-7.52, 0.0, 6.98], [-7.52, 2.17, 8.14], [-7.52, 2.17, 10.58], [-7.52, 0.0, 11.74], [-5.64, 1.09, 15.01], [-7.52, 0.0, 16.16], [-7.52, 0.0, 18.6], [-5.64, 1.09, 19.76], [-7.52, 0.0, 23.02], [-7.52, 2.17, 24.18], [-7.52, 2.17, 26.61], [-7.52, 0.0, 27.77], [-5.64, 1.09, 31.03], [-7.51, -0.02, 32.16], [-7.49, -0.07, 34.58], [-5.57, 0.95, 35.76], [-9.4, 3.26, 6.98], [-9.4, -1.08, 8.14], [-9.4, -1.09, 10.58], [-9.4, 3.26, 11.74], [-7.52, 4.34, 15.01], [-9.4, 3.26, 16.16], [-9.4, 3.26, 18.6], [-7.52, 4.34, 19.76], [-9.4, 3.26, 23.02], [-9.4, -1.09, 24.18], [-9.4, -1.09, 26.61], [-9.4, 3.26, 27.77], [-7.52, 4.34, 31.03], [-9.41, 3.29, 32.2], [-9.38, 3.37, 34.68], [-7.58, 4.41, 36.05], [-3.76, 0.0, 6.98], [-3.76, 2.17, 8.14], [-3.76, 2.17, 10.58], [-3.76, 0.0, 11.74], [-1.88, 1.09, 15.01], [-3.76, 0.0, 16.16], [-3.76, 0.0, 18.6], [-1.88, 1.09, 19.76], [-3.76, 0.0, 23.02], [-3.76, 2.17, 24.18], [-3.76, 2.17, 26.61], [-3.76, 0.0, 27.77], [-1.88, 1.09, 31.03], [-3.75, -0.0, 32.16], [-3.7, -0.07, 34.57], [-1.87, 1.0, 35.85], [-5.64, 3.26, 6.98], [-5.64, -1.08, 8.14], [-5.64, -1.09, 10.58], [-5.64, 3.26, 11.74], [-3.76, 4.34, 15.01], [-5.64, 3.26, 16.16], [-5.64, 3.26, 18.6], [-3.76, 4.34, 19.76], [-5.64, 3.26, 23.02], [-5.64, -1.09, 24.18], [-5.64, -1.09, 26.61], [-5.64, 3.26, 27.77], [-3.76, 4.34, 31.03], [-5.66, 3.26, 32.23], [-5.66, 3.26, 34.76], [-3.74, 4.35, 35.83], [-0.0, 0.0, 6.98], [-0.0, 2.17, 8.14], [-13.16, -1.09, 10.58], [0.0, 0.0, 11.74], [-11.28, -2.17, 15.01], [0.0, 0.0, 16.16], [0.0, 0.0, 18.6], [-11.28, -2.17, 19.76], [0.0, 0.0, 23.02], [0.0, 2.17, 24.18], [0.0, 2.17, 26.61], [0.0, 0.0, 27.77], [-11.28, -2.17, 31.03], [-13.15, -3.24, 32.18], [-13.11, -3.21, 34.62], [-11.31, -2.13, 35.95], [-1.88, 3.26, 6.98], [-1.88, 5.43, 8.14], [-1.88, 5.43, 10.58], [-1.88, 3.26, 11.74], [-13.16, 1.09, 15.01], [-1.88, 3.26, 16.16], [-1.88, 3.26, 18.6], [-13.16, 1.09, 19.76], [-1.88, 3.26, 23.02], [-1.88, 5.43, 24.18], [-1.88, 5.43, 26.61], [-1.88, 3.26, 27.77], [-13.16, 1.09, 31.03], [-1.89, 3.24, 32.19], [-1.89, 3.23, 34.65], [-13.14, 1.13, 35.68], [-10.82, 1.07, 50.62], [-10.09, -0.94, 49.33], [-9.22, 2.04, 48.65], [-8.04, 4.4, 48.16], [-10.51, 0.28, 47.2], [-9.82, -2.06, 46.16], [-8.96, 1.14, 45.3], [-7.81, 3.43, 44.78], [-10.23, -0.7, 43.93], [-9.57, 3.48, 42.86], [-8.71, 0.16, 42.01], [-10.84, 1.63, 41.55], [-9.97, -1.69, 40.64], [-9.33, 2.48, 39.61], [-8.4, -0.91, 38.73], [-10.54, 0.55, 38.39], [-0.95, 3.51, 50.62], [-0.22, 1.5, 49.33], [-12.51, 1.23, 48.65], [-11.33, 3.58, 48.16], [-0.64, 2.72, 47.2], [-13.11, -2.88, 46.16], [-12.25, 0.33, 45.3], [-11.1, 2.62, 44.78], [-0.36, 1.74, 43.93], [-12.86, 2.67, 42.85], [-12.0, -0.65, 42.0], [-0.96, 4.09, 41.51], [-0.11, 0.74, 40.61], [-12.55, 1.67, 39.57], [-11.7, -1.69, 38.7], [-0.64, 3.04, 38.39], [-4.24, 2.7, 50.62], [-3.51, 0.69, 49.33], [-2.64, 3.67, 48.65], [-1.46, 6.02, 48.16], [-3.93, 1.91, 47.2], [-3.24, -0.43, 46.16], [-2.38, 2.77, 45.3], [-1.23, 5.06, 44.78], [-3.65, 0.93, 43.93], [-2.99, 5.12, 42.84], [-2.13, 1.8, 41.99], [-4.25, 3.28, 41.5], [-3.41, -0.06, 40.59], [-2.67, 4.13, 39.56], [-1.9, 0.87, 38.69], [-4.0, 2.31, 38.35], [-7.53, 1.89, 50.62], [-6.8, -0.12, 49.33], [-5.93, 2.86, 48.65], [-4.75, 5.21, 48.16], [-7.22, 1.09, 47.2], [-6.53, -1.25, 46.16], [-5.67, 1.96, 45.3], [-4.52, 4.25, 44.78], [-6.94, 0.12, 43.93], [-6.27, 4.3, 42.85], [-5.41, 0.99, 41.99], [-7.55, 2.45, 41.53], [-6.68, -0.88, 40.63], [-6.05, 3.28, 39.58], [-5.23, 0.12, 38.74], [-7.38, 1.45, 38.33]], "relaxed_positions_A": [[-11.28, 0.0, 6.98], [-11.28, 2.17, 8.14], [-11.28, 2.17, 10.58], [-11.28, 0.0, 11.74], [-9.4, 1.09, 15.01], [-11.28, 0.0, 16.16], [-11.28, 0.0, 18.6], [-9.4, 1.09, 19.76], [-11.28, 0.0, 23.02], [-11.28, 2.17, 24.18], [-11.28, 2.17, 26.61], [-11.28, 0.0, 27.77], [-9.4, 1.09, 31.03], [-11.28, -0.02, 32.17], [-11.3, 0.0, 34.58], [-9.39, 1.12, 35.6], [-7.52, 0.0, 6.98], [-7.52, 2.17, 8.14], [-7.52, 2.17, 10.58], [-7.52, 0.0, 11.74], [-5.64, 1.09, 15.01], [-7.52, 0.0, 16.16], [-7.52, 0.0, 18.6], [-5.64, 1.09, 19.76], [-7.52, 0.0, 23.02], [-7.52, 2.17, 24.18], [-7.52, 2.17, 26.61], [-7.52, 0.0, 27.77], [-5.64, 1.09, 31.03], [-7.51, -0.01, 32.17], [-7.5, -0.04, 34.58], [-5.59, 1.0, 35.73], [-9.4, 3.26, 6.98], [-9.4, -1.08, 8.14], [-9.4, -1.09, 10.58], [-9.4, 3.26, 11.74], [-7.52, 4.34, 15.01], [-9.4, 3.26, 16.16], [-9.4, 3.26, 18.6], [-7.52, 4.34, 19.76], [-9.4, 3.26, 23.02], [-9.4, -1.09, 24.18], [-9.4, -1.09, 26.61], [-9.4, 3.26, 27.77], [-7.52, 4.34, 31.03], [-9.4, 3.29, 32.21], [-9.4, 3.38, 34.67], [-7.58, 4.44, 35.99], [-3.76, 0.0, 6.98], [-3.76, 2.17, 8.14], [-3.76, 2.17, 10.58], [-3.76, 0.0, 11.74], [-1.88, 1.09, 15.01], [-3.76, 0.0, 16.16], [-3.76, 0.0, 18.6], [-1.88, 1.09, 19.76], [-3.76, 0.0, 23.02], [-3.76, 2.17, 24.18], [-3.76, 2.17, 26.61], [-3.76, 0.0, 27.77], [-1.88, 1.09, 31.03], [-3.75, 0.0, 32.15], [-3.71, -0.03, 34.55], [-1.88, 1.04, 35.83], [-5.64, 3.26, 6.98], [-5.64, -1.08, 8.14], [-5.64, -1.09, 10.58], [-5.64, 3.26, 11.74], [-3.76, 4.34, 15.01], [-5.64, 3.26, 16.16], [-5.64, 3.26, 18.6], [-3.76, 4.34, 19.76], [-5.64, 3.26, 23.02], [-5.64, -1.09, 24.18], [-5.64, -1.09, 26.61], [-5.64, 3.26, 27.77], [-3.76, 4.34, 31.03], [-5.66, 3.26, 32.24], [-5.66, 3.29, 34.74], [-3.75, 4.39, 35.81], [-0.0, 0.0, 6.98], [-0.0, 2.17, 8.14], [-13.16, -1.09, 10.58], [0.0, 0.0, 11.74], [-11.28, -2.17, 15.01], [0.0, 0.0, 16.16], [0.0, 0.0, 18.6], [-11.28, -2.17, 19.76], [0.0, 0.0, 23.02], [0.0, 2.17, 24.18], [0.0, 2.17, 26.61], [0.0, 0.0, 27.77], [-11.28, -2.17, 31.03], [-13.15, -3.24, 32.18], [-13.14, -3.21, 34.61], [-11.32, -2.12, 35.92], [-1.88, 3.26, 6.98], [-1.88, 5.43, 8.14], [-1.88, 5.43, 10.58], [-1.88, 3.26, 11.74], [-13.16, 1.09, 15.01], [-1.88, 3.26, 16.16], [-1.88, 3.26, 18.6], [-13.16, 1.09, 19.76], [-1.88, 3.26, 23.02], [-1.88, 5.43, 24.18], [-1.88, 5.43, 26.61], [-1.88, 3.26, 27.77], [-13.16, 1.09, 31.03], [-1.89, 3.24, 32.2], [-1.9, 3.25, 34.64], [-13.15, 1.13, 35.7], [-10.8, 1.06, 50.68], [-10.06, -0.95, 49.39], [-9.19, 2.03, 48.71], [-8.02, 4.39, 48.22], [-10.49, 0.27, 47.26], [-9.8, -2.07, 46.22], [-8.94, 1.14, 45.36], [-7.78, 3.43, 44.84], [-10.21, -0.7, 43.99], [-9.55, 3.48, 42.91], [-8.68, 0.14, 42.06], [-10.83, 1.63, 41.6], [-9.96, -1.69, 40.66], [-9.31, 2.48, 39.68], [-8.37, -0.86, 38.79], [-10.55, 0.59, 38.45], [-0.93, 3.51, 50.68], [-0.19, 1.5, 49.39], [-12.48, 1.22, 48.71], [-11.31, 3.58, 48.22], [-0.62, 2.71, 47.26], [-13.08, -2.88, 46.22], [-12.23, 0.32, 45.36], [-11.07, 2.61, 44.84], [-0.34, 1.74, 43.99], [-12.84, 2.67, 42.9], [-11.98, -0.67, 42.05], [-0.95, 4.08, 41.58], [-0.09, 0.75, 40.63], [-12.54, 1.67, 39.65], [-11.69, -1.68, 38.73], [-0.65, 3.05, 38.46], [-4.22, 2.69, 50.68], [-3.48, 0.68, 49.39], [-2.61, 3.66, 48.71], [-1.44, 6.02, 48.22], [-3.91, 1.9, 47.26], [-3.22, -0.44, 46.22], [-2.36, 2.76, 45.36], [-1.2, 5.05, 44.84], [-3.63, 0.92, 43.99], [-2.97, 5.12, 42.9], [-2.1, 1.78, 42.04], [-4.23, 3.27, 41.57], [-3.38, -0.06, 40.65], [-2.68, 4.12, 39.64], [-1.91, 0.86, 38.73], [-4.0, 2.34, 38.4], [-7.51, 1.88, 50.68], [-6.77, -0.13, 49.39], [-5.9, 2.85, 48.71], [-4.73, 5.2, 48.22], [-7.2, 1.09, 47.26], [-6.51, -1.25, 46.22], [-5.65, 1.95, 45.36], [-4.49, 4.24, 44.84], [-6.92, 0.11, 43.99], [-6.25, 4.29, 42.91], [-5.39, 0.96, 42.04], [-7.54, 2.44, 41.59], [-6.66, -0.89, 40.68], [-6.01, 3.28, 39.66], [-5.2, 0.1, 38.82], [-7.35, 1.49, 38.39]], "largest_force_eV_per_A": 0.026}, "run_times": ["structure search with the learned potential PET-MAD and D3 (176 atoms): 269 s on 16 vCPUs (AMD EPYC).", "r²SCAN+rVV10 potentials and edges of a bulk crystal in our DFT code (8 atoms): 5 s on 16 vCPUs (AMD EPYC).", "HSE06 band edges of a bulk crystal in our DFT code (8 atoms): 9 s on 16 vCPUs (AMD EPYC).", "r²SCAN+rVV10 relaxation of a slab in our DFT code, 7 runs (64 to 176 atoms): 121 to 1,471 s each on 16 vCPUs (AMD EPYC).", "r²SCAN+rVV10 single point of a slab in our DFT code, 5 runs (112 to 176 atoms): 87 to 666 s each on 60 vCPUs (AMD EPYC, Intel Xeon).", "r²SCAN+rVV10 single point of a slab in our DFT code, 2 runs (64 atoms): 81 to 218 s each on 16 vCPUs (AMD EPYC)."]}